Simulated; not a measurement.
{"material": "Cmcm V₂B₃(010) on P2₁3 RuGe(100)", "family": "metals on semiconductors and insulators", "design": {"substrate": "RuGe", "film": "V2B3", "fit": 1}, "method": "One abrupt interface between two stoichiometric slabs in vacuum, at 0 K, with the film strained to the substrate. Indices are on the axes of each space group's standard setting. Each crystal was relaxed beforehand in r²SCAN+rVV10 in VASP. The learned potential PET-MAD ranked its faces and endings, and with D3 chose the arrangement, and but for magnetic metals and some other magnets set the film's thinning and inner displacements and each slab's far face, which DFT holds as they are. r²SCAN+rVV10 in our DFT code (PAW, 480 eV, dipole correction) relaxed up to 6 Å on each side of the interface, and the same atoms of each slab alone, for up to three pairs of endings. The values are those of the pair with the highest work of separation less the cost of its two cuts, which is the potential's less what the bare slabs gain in DFT. Band edges are those of the unstrained bulk crystals in HSE06, plus any spin–orbit shift from r²SCAN in VASP, lined up by the atoms' potentials in each slab's middle, and followed to the interface along any field there.", "check_against_measurements": {"summary": "The barriers were compared with published measurements on 249 pairs, whatever face was measured and with a pair's two barriers related by its measured gap, and were 0.45 eV off for electrons and 0.53 for holes (root mean square), with the largest misses on wide gaps. Their differences between two substrates under one metal beat predicting none, though for electrons only narrowly without the gaps of over 5 eV, but those between two metals on one substrate didn't: they were 0.44 eV off against 0.38, though 70% of those measured at 0.2 eV or more had the right sign. The works were compared with those of 62 pairs, mostly from liquid drops on ceramics or glass and then raised by 28% (the median by which the solid metals' calculated surface energies exceed their liquids' measured surface tensions), and were 0.76 J/m² too high on average, most of all on nitrides, SiC and diamond, and their differences were worse than predicting none (1.04 against 0.54 J/m²). The dipole is unchecked. Where two metals' barriers were calculated to differ by 0.65 eV or more, the measured difference was typically a third of that, so a ranking of metals is the calculation's, and may not hold in real contacts. The 25 electron barriers that were calculated at 0.6 eV or less, with 1.5 eV or more for holes, were 0.5 eV too low on average. About a fifth of the library was added after this comparison: most of its magnets, ordered alloys and semimetals, every crystal of over 24 atoms, and those with Pr, Nd or a noble gas. Eleven electron barriers with those metals, seven of them Cr's, were then 0.77 eV off, or 0.43 without Cr on BN, which was 2.2 eV too low. Three more were stopped unfinished.", "properties": {"electron barrier": {"bar": "missed, with an error in a change of substrate of 0.63 eV, against a bar of 0.40 and 1.31 for predicting no change", "least_change_taken_as_resolved": "0.65 eV"}, "hole barrier": {"bar": "missed, with an error in a change of substrate of 0.80 eV, against a bar of 0.40 and 1.71 for predicting no change", "least_change_taken_as_resolved": "0.8 eV"}}, "failed": {"a barrier's change between two metals on one substrate": "an error of 0.44 eV, against a bar of 0.40 and 0.38 for predicting no change", "work of separation": "an error in a change of 1.04 J/m², against a bar of 0.45 and 0.54 for predicting no change"}}, "known_limit": "Against measurements of liquid metals on crystals with a gap, this method's works of separation did worse than predicting no change. They are those of ideal, clean faces, and can be many times the measured ones, above all on diamond, SiC and nitrides.", "warnings": ["Nothing tests how far the two crystals would react in time, or whether this interface could be grown. Other faces, endings or oxygen contents can give very different values."], "caution": "Some of these results are doubtful; see the notes after them.", "substrate": {"formula": "RuGe", "space_group": "P2_13", "lattice_lengths_A": [4.843, 4.843, 4.843], "face": "(100)", "cells_in_the_ending": 1, "outer_planes_before_relaxing": "RuGe, RuGe at 1.1 Å, RuGe at 2.5 Å", "on_the_relaxed_bare_face": "each element's outermost atom lies at a depth of 0.0 Å for Ge and 0.1 Å for Ru", "hse06_gap_eV": 0.55, "r2scan_rvv10_gap_without_spin_orbit_coupling_eV": 0.19, "spin_orbit_coupling_included": true, "bare_ionisation_energy_eV": 4.89, "bare_electron_affinity_eV": 4.34}, "film": {"formula": "V2B3", "space_group": "Cmcm", "lattice_lengths_A": [3.02, 18.328, 2.968], "face": "(010)", "cells_in_the_ending": 1, "outer_planes_before_relaxing": "V, B at 0.7 Å, B at 1.6 Å, V at 2.5 Å", "on_the_relaxed_bare_face": "each element's outermost atom lies at a depth of 0.0 Å for V and 0.6 Å for B", "note": "The lattice lengths are the unstrained crystal's, and the bare levels the strained film's.", "bare_work_function_eV": 3.99}, "fit": "5 cells of V₂B₃(010) on 2 of RuGe(100), with [10-2] along [011], in 46.9 Å² and 180 atoms; the film is strained by +3.2% and +1.4% in the plane and −0.6% along its normal", "values": {"electron_barrier_eV": 0.35, "hole_barrier_eV": 0.2, "work_of_separation_J_per_m2": 4.25, "shortest_distance_across_A": 2.27, "interface_dipole_eV": -0.7}, "standard_errors": {"electron_barrier_eV": 0.2, "hole_barrier_eV": 0.2, "interface_dipole_eV": 0.2}, "definitions": {"electron_barrier_eV": "The substrate's conduction edge less the Fermi level.", "hole_barrier_eV": "The Fermi level less the substrate's valence edge.", "work_of_separation_J_per_m2": "The energy to part the interface into two relaxed slabs, with the film still strained.", "shortest_distance_across_A": "The shortest distance between an atom of the substrate and one of the film.", "interface_dipole_eV": "How far joining raises the film's levels against the substrate's, from where a common vacuum level puts them.", "standard_errors": "Rough allowances for tied endings, a field in a slab, charge in r²SCAN's bands or a semimetal's gap on the k-mesh. They aren't statistical, and leave out the method's own error."}, "search": ["the learned potential PET-MAD, with D3's dispersion, relaxed 32 placings, and has a work of separation of 4.49 J/m² for this one", "RuGe ends, before relaxing and in one cell of its face, in RuGe, RuGe at 1.1 Å, RuGe at 2.5 Å", "V₂B₃ ends, before relaxing and in one cell of its face, in V, B at 0.7 Å, B at 1.6 Å, V at 2.5 Å"], "other_endings": [], "bonding": "shortest distance across 2.27 Å (V–Ru, the film's atom first); contacts within 1.17 times their covalent radii and 0.7 Å of both atoms' shortest: V–Ru 12.8 per nm² at 2.27–3.05 Å, B–Ru 2.1 per nm² at 2.33 Å, V–Ge 17.1 per nm² at 2.39–2.96 Å", "structure": {"cell_A": [[4.843, 4.843, 0.0], [-4.843, 4.843, 0.0], [0.0, 0.0, 56.0]], "symbols": "Ru Ge Ge Ru Ru Ge Ge Ru Ru Ge Ge Ru Ru Ge Ge Ru Ru Ge Ge Ru Ru Ge Ge Ru Ru Ge Ge Ru Ru Ge Ge Ru Ru Ge Ge Ru Ru Ge Ge Ru Ru Ge Ge Ru Ru Ge Ge Ru Ru Ge Ge Ru Ru Ge Ge Ru Ru Ge Ge Ru Ru Ge Ge Ru Ru Ge Ge Ru Ru Ge Ge Ru Ru Ge Ge Ru Ru Ge Ge Ru V B B V B B V B B V V B B V B B V B B V V B B V B B V B B V V B B V B B V B B V V B B V B B V B B V V B B V B B V B B V V B B V B B V B B V V B B V B B V B B V V B B V B B V B B V V B B V B B V B B V", "substrate_atoms": 80, "positions_from_the_learned_potential_A": [[-3.27, 5.58, 7.66], [0.85, 3.15, 7.57], [-0.85, 5.59, 8.29], [-1.67, 7.95, 8.55], [0.63, 4.19, 9.87], [1.65, 1.68, 9.96], [3.21, 4.06, 10.82], [-0.61, 6.65, 10.98], [-3.04, 5.48, 12.21], [0.79, 3.21, 12.39], [-0.79, 5.63, 13.23], [3.04, 3.04, 13.4], [0.62, 4.22, 14.64], [1.63, 1.63, 14.81], [3.21, 4.05, 15.65], [-0.62, 6.64, 15.82], [-3.04, 5.46, 17.06], [0.79, 3.21, 17.24], [-0.79, 5.63, 18.07], [3.04, 3.04, 18.24], [0.62, 4.22, 19.49], [1.63, 1.63, 19.66], [3.21, 4.05, 20.49], [-0.62, 6.64, 20.66], [-3.04, 5.46, 21.91], [0.79, 3.21, 22.08], [-0.79, 5.63, 22.92], [3.04, 3.04, 23.09], [0.62, 4.22, 24.33], [1.63, 1.63, 24.5], [3.2, 4.06, 25.33], [-0.62, 6.64, 25.5], [-3.04, 5.42, 26.78], [0.76, 3.21, 26.95], [-0.75, 5.64, 27.75], [3.02, 3.05, 27.87], [0.69, 4.35, 29.23], [-3.11, 6.42, 29.4], [3.02, 4.36, 29.99], [-0.95, 6.86, 30.42], [1.58, 5.58, 7.66], [0.85, 7.99, 7.57], [3.99, 5.59, 8.29], [-1.67, 3.1, 8.55], [0.63, 9.04, 9.87], [1.65, 6.52, 9.96], [-1.63, 4.06, 10.82], [-0.61, 1.8, 10.98], [1.81, 5.48, 12.21], [0.79, 8.06, 12.39], [-0.79, 0.79, 13.23], [-1.8, 3.04, 13.4], [0.62, 9.06, 14.64], [1.63, 6.47, 14.81], [-1.63, 4.05, 15.65], [-0.62, 1.8, 15.82], [1.8, 5.46, 17.06], [0.79, 8.06, 17.24], [-0.79, 0.79, 18.07], [-1.8, 3.04, 18.24], [0.62, 9.06, 19.49], [1.63, 6.47, 19.66], [-1.63, 4.05, 20.49], [-0.62, 1.8, 20.66], [1.8, 5.46, 21.91], [0.79, 8.06, 22.08], [-0.79, 0.79, 22.92], [-1.8, 3.04, 23.09], [0.62, 9.06, 24.33], [1.63, 6.47, 24.5], [-1.64, 4.06, 25.34], [-0.62, 1.81, 25.51], [1.8, 5.45, 26.74], [0.81, 8.0, 26.95], [4.09, 5.54, 27.69], [-1.78, 3.0, 27.95], [-4.15, 4.17, 29.24], [1.59, 6.67, 29.67], [-1.5, 4.08, 30.15], [-0.55, 1.71, 30.13], [-1.49, 7.0, 48.43], [-0.52, 8.94, 47.94], [-1.01, 5.55, 46.98], [-0.03, 7.49, 46.09], [-1.0, 5.55, 45.25], [-0.52, 8.94, 44.41], [-1.49, 7.0, 43.55], [0.45, 6.04, 42.69], [-1.0, 5.55, 41.76], [-0.04, 7.49, 41.1], [-1.0, 5.55, 39.46], [-0.04, 7.49, 38.81], [-1.49, 7.0, 37.87], [0.45, 6.04, 37.01], [-1.49, 7.0, 36.16], [-0.04, 7.49, 35.32], [2.88, 3.6, 34.45], [-0.04, 7.47, 33.6], [-1.46, 6.99, 32.62], [-0.44, 8.96, 32.05], [-0.52, 4.1, 48.43], [0.45, 6.03, 47.94], [-0.04, 2.64, 46.98], [0.93, 4.58, 46.09], [-0.04, 2.65, 45.25], [0.45, 6.04, 44.41], [-0.52, 4.1, 43.55], [1.42, 3.13, 42.69], [-0.04, 2.65, 41.76], [0.93, 4.58, 41.1], [-0.04, 2.65, 39.46], [0.93, 4.58, 38.81], [-0.52, 4.1, 37.87], [1.42, 3.13, 37.01], [-0.52, 4.1, 36.16], [0.94, 4.57, 35.33], [-1.0, 5.55, 34.45], [0.95, 4.53, 33.6], [-0.53, 4.09, 32.75], [0.52, 5.98, 32.06], [0.45, 1.19, 48.43], [1.41, 3.13, 47.94], [-3.91, 4.58, 46.98], [-2.94, 6.52, 46.09], [-3.91, 4.58, 45.25], [1.42, 3.13, 44.41], [0.45, 1.19, 43.55], [-2.46, 5.07, 42.69], [-3.91, 4.58, 41.76], [-2.94, 6.52, 41.1], [-3.91, 4.58, 39.46], [-2.94, 6.52, 38.81], [0.45, 1.19, 37.87], [-2.46, 5.07, 37.01], [0.45, 1.2, 36.16], [-2.94, 6.53, 35.3], [-0.04, 2.65, 34.46], [-2.95, 6.55, 33.55], [0.42, 1.23, 32.69], [1.42, 3.16, 31.94], [1.42, 7.97, 48.43], [-2.46, 5.06, 47.94], [1.9, 6.52, 46.98], [-1.97, 3.61, 46.09], [1.9, 6.52, 45.25], [-2.46, 5.07, 44.41], [1.42, 7.97, 43.55], [-1.49, 2.16, 42.69], [1.9, 6.52, 41.76], [-1.97, 3.61, 41.1], [1.9, 6.52, 39.46], [-1.97, 3.61, 38.81], [1.42, 7.97, 37.87], [-1.49, 2.16, 37.01], [1.41, 7.98, 36.17], [-1.98, 3.62, 35.34], [-3.92, 4.6, 34.48], [-2.0, 3.65, 33.62], [1.4, 7.98, 32.77], [-2.57, 5.05, 32.04], [2.38, 5.07, 48.43], [-1.49, 2.16, 47.94], [2.87, 3.61, 46.98], [3.84, 5.55, 46.09], [2.87, 3.61, 45.25], [-1.49, 2.16, 44.41], [2.39, 5.07, 43.55], [-0.52, 8.94, 42.69], [2.87, 3.61, 41.76], [3.84, 5.55, 41.1], [2.87, 3.61, 39.46], [3.84, 5.55, 38.81], [2.39, 5.07, 37.87], [-0.52, 8.94, 37.01], [2.39, 5.05, 36.16], [3.84, 5.55, 35.33], [1.9, 6.51, 34.5], [3.85, 5.55, 33.6], [2.41, 5.03, 32.74], [-1.58, 2.16, 32.09]], "relaxed_positions_A": [[-3.27, 5.58, 7.66], [0.85, 3.15, 7.57], [-0.85, 5.59, 8.29], [-1.67, 7.95, 8.55], [0.63, 4.19, 9.87], [1.65, 1.68, 9.96], [3.21, 4.06, 10.82], [-0.61, 6.65, 10.98], [-3.04, 5.48, 12.21], [0.79, 3.21, 12.39], [-0.79, 5.63, 13.23], [3.04, 3.04, 13.4], [0.62, 4.22, 14.64], [1.63, 1.63, 14.81], [3.21, 4.05, 15.65], [-0.62, 6.64, 15.82], [-3.04, 5.46, 17.06], [0.79, 3.21, 17.24], [-0.79, 5.63, 18.07], [3.04, 3.04, 18.24], [0.62, 4.22, 19.49], [1.63, 1.63, 19.66], [3.21, 4.05, 20.49], [-0.62, 6.64, 20.66], [-3.04, 5.46, 21.91], [0.79, 3.21, 22.08], [-0.79, 5.63, 22.92], [3.04, 3.04, 23.09], [0.62, 4.22, 24.33], [1.63, 1.63, 24.5], [3.21, 4.05, 25.33], [-0.62, 6.64, 25.49], [-3.03, 5.43, 26.76], [0.77, 3.21, 26.95], [-0.76, 5.65, 27.77], [3.03, 3.05, 27.85], [0.69, 4.29, 29.21], [-3.11, 6.45, 29.45], [3.05, 4.34, 29.98], [-0.88, 6.84, 30.38], [1.58, 5.58, 7.66], [0.85, 7.99, 7.57], [3.99, 5.59, 8.29], [-1.67, 3.1, 8.55], [0.63, 9.04, 9.87], [1.65, 6.52, 9.96], [-1.63, 4.06, 10.82], [-0.61, 1.8, 10.98], [1.81, 5.48, 12.21], [0.79, 8.06, 12.39], [-0.79, 0.79, 13.23], [-1.8, 3.04, 13.4], [0.62, 9.06, 14.64], [1.63, 6.47, 14.81], [-1.63, 4.05, 15.65], [-0.62, 1.8, 15.82], [1.8, 5.46, 17.06], [0.79, 8.06, 17.24], [-0.79, 0.79, 18.07], [-1.8, 3.04, 18.24], [0.62, 9.06, 19.49], [1.63, 6.47, 19.66], [-1.63, 4.05, 20.49], [-0.62, 1.8, 20.66], [1.8, 5.46, 21.91], [0.79, 8.06, 22.08], [-0.79, 0.79, 22.92], [-1.8, 3.04, 23.09], [0.62, 9.06, 24.33], [1.63, 6.47, 24.5], [-1.63, 4.05, 25.34], [-0.61, 1.8, 25.49], [1.8, 5.46, 26.72], [0.82, 8.0, 26.97], [4.09, 5.54, 27.68], [-1.76, 2.98, 27.93], [-4.13, 4.19, 29.22], [1.62, 6.62, 29.68], [-1.53, 4.08, 30.14], [-0.56, 1.74, 30.11], [-1.51, 7.02, 48.46], [-0.54, 8.96, 47.96], [-1.02, 5.57, 47.0], [-0.05, 7.51, 46.11], [-1.02, 5.57, 45.27], [-0.54, 8.96, 44.43], [-1.51, 7.03, 43.57], [0.43, 6.06, 42.71], [-1.02, 5.57, 41.78], [-0.05, 7.51, 41.13], [-1.02, 5.57, 39.48], [-0.05, 7.51, 38.83], [-1.51, 7.03, 37.9], [0.43, 6.06, 37.04], [-1.51, 7.02, 36.18], [-0.06, 7.51, 35.33], [2.86, 3.61, 34.46], [-0.06, 7.5, 33.6], [-1.48, 7.01, 32.62], [-0.46, 8.97, 32.04], [-0.54, 4.12, 48.46], [0.43, 6.05, 47.96], [-0.06, 2.67, 47.0], [0.92, 4.6, 46.11], [-0.05, 2.67, 45.27], [0.43, 6.06, 44.43], [-0.54, 4.12, 43.57], [1.4, 3.15, 42.71], [-0.05, 2.67, 41.78], [0.91, 4.6, 41.13], [-0.05, 2.67, 39.48], [0.91, 4.6, 38.83], [-0.54, 4.12, 37.9], [1.4, 3.15, 37.04], [-0.54, 4.12, 36.18], [0.92, 4.59, 35.32], [-1.02, 5.58, 34.46], [0.94, 4.55, 33.59], [-0.55, 4.12, 32.74], [0.49, 6.03, 32.07], [0.43, 1.21, 48.46], [1.4, 3.15, 47.96], [-3.93, 4.6, 47.0], [-2.96, 6.54, 46.11], [-3.93, 4.6, 45.27], [1.4, 3.15, 44.43], [0.43, 1.21, 43.57], [-2.48, 5.09, 42.71], [-3.93, 4.6, 41.78], [-2.96, 6.54, 41.13], [-3.93, 4.6, 39.48], [-2.96, 6.54, 38.83], [0.43, 1.21, 37.9], [-2.48, 5.09, 37.04], [0.43, 1.22, 36.18], [-2.96, 6.55, 35.3], [-0.05, 2.68, 34.46], [-2.96, 6.56, 33.55], [0.39, 1.27, 32.67], [1.43, 3.17, 31.92], [1.4, 7.99, 48.46], [-2.48, 5.08, 47.96], [1.88, 6.54, 47.0], [-1.99, 3.64, 46.11], [1.88, 6.54, 45.27], [-2.48, 5.09, 44.43], [1.4, 7.99, 43.57], [-1.51, 2.18, 42.71], [1.88, 6.54, 41.78], [-1.99, 3.64, 41.13], [1.88, 6.54, 39.48], [-1.99, 3.64, 38.83], [1.4, 7.99, 37.9], [-1.51, 2.18, 37.04], [1.39, 8.0, 36.18], [-1.99, 3.64, 35.34], [-3.94, 4.63, 34.47], [-2.01, 3.68, 33.62], [1.39, 8.01, 32.75], [-2.59, 5.09, 32.03], [2.37, 5.09, 48.46], [-1.51, 2.18, 47.96], [2.85, 3.63, 47.0], [3.82, 5.57, 46.11], [2.85, 3.63, 45.27], [-1.51, 2.18, 44.43], [2.37, 5.09, 43.57], [-0.54, 8.96, 42.71], [2.85, 3.64, 41.78], [3.82, 5.57, 41.13], [2.85, 3.64, 39.48], [3.82, 5.57, 38.83], [2.37, 5.09, 37.9], [-0.54, 8.96, 37.04], [2.37, 5.08, 36.18], [3.82, 5.57, 35.33], [1.88, 6.54, 34.49], [3.82, 5.57, 33.59], [2.4, 5.06, 32.72], [-1.6, 2.2, 32.07]], "largest_force_eV_per_A": 0.041}, "notes_on_the_results": {"warnings": ["Alone, the slab of RuGe has states deep in its gap, as a face that isn't fully reconstructed does. Its bare levels, the dipole and the work may therefore be far from a real surface's, and so may the line-up where the crystals hardly bond.", "The Fermi level has reached r²SCAN's own valence band, whose carriers hold it back, so the barriers are less sure. The edges are read just behind the relaxed atoms."]}, "run_times": ["structure search with the learned potential PET-MAD and D3 (180 atoms): 307 s on 16 vCPUs (AMD EPYC).", "r²SCAN+rVV10 potentials and edges of a bulk crystal in our DFT code (8 atoms): 8 s on 16 vCPUs (AMD EPYC).", "HSE06 band edges of a bulk crystal in our DFT code (8 atoms): 30 s on 16 vCPUs (Intel Xeon).", "r²SCAN+rVV10 relaxation of a slab in our DFT code, 3 runs (80 to 180 atoms): 63 to 485 s each on 16 vCPUs (Intel Xeon).", "r²SCAN+rVV10 single point of a slab in our DFT code (180 atoms): 560 s on 60 vCPUs (Intel Xeon).", "r²SCAN+rVV10 single point of a slab in our DFT code, 2 runs (80 to 100 atoms): 88 to 446 s each on 16 vCPUs (Intel Xeon)."]}